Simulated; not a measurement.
{"step": "CH2CC* → CHCC* + H*", "face": "IrSi(011)", "method": "r²SCAN+rVV10 single points in two plane-wave PAW programs, our DFT code and VASP 6.6.1 (at 600 eV, mostly on its GW or hard potentials, with real-space projectors and from a rough start in RPBE), on a saddle and the minima on its two sides, as rev-vdW-DF2 made them from a learned potential's path. They share the slab of 96 atoms, the k-mesh and the smearing. Both values are without spin, so that they can be compared. rev-vdW-DF2 found no moment at the saddle, though r²SCAN may have a lower, magnetic state. The minima needn't be the lowest states of the reactants and products, and a star marks what is adsorbed. This tests the programs, and says nothing of the functional's own error.", "bonded": {"before": "C to 2 Ir and 1 Si; C to 1 Ir; C to 1 Si", "top": "C to 2 Ir and 1 Si; C to 1 Si; H to 1 Ir", "after": "C to 2 Ir and 1 Si; C to 1 Ir; C to 1 Ir and 1 Si; H to 1 Ir"}, "top_above_the_minimum_before_it_eV": {"our DFT code": 1.192, "VASP": 1.191, "difference": "0.001 eV, 0.1% of their mean size"}, "top_above_the_minimum_after_it_eV": {"our DFT code": 1.201, "VASP": 1.189, "difference": "0.012 eV, 1.0% of their mean size"}, "run_times": ["r²SCAN+rVV10 single point on a slab in our DFT code, with a search for lower electronic states, 3 runs (101 atoms): 178 to 610 s each on 16 vCPUs (Intel Xeon)."]}